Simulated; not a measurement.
{"formula": "Eu3P3N7", "space_group": "P2/c", "property": "magnetic ground state among collinear orders", "method": {"name": "r²SCAN", "program": "dft", "known_error": "On compounds whose moments are Eu's in our tests, it told rightly whether a magnet has a net moment or is an antiferromagnet in 40 of 65, gave a net moment to 25 of the 51 antiferromagnets, and gave moments to all 6 that have no magnetic order. Its competing phases and elements may have used any of our builds. Put on one zero, their energies agreed within 0.13 meV per atom in nine of ten, but about one magnetic run in fifty ended in another state."}, "notes": ["The moments are spins alone, and a site's is that within a sphere whose radius is about 0.4 of its atom's shortest bond.", "A label such as Eu1 counts that element's sites, in the structure's order.", "r²SCAN can make the volume of a compound of divalent Eu 5% too small.", "r²SCAN puts europium's filled 4f states too high, so the real gap may be much wider than r²SCAN's."], "caution": "Some of these results are doubtful; see the notes after them.", "structure": {"cell": {"a": 6.849, "b": 7.361, "c": 7.057, "beta": 104.78}, "sites": [["Eu", "2e", 0, 0.0421, 0.25], ["Eu", "4g", 0.234, 0.3981, 0.9477], ["P", "2f", 0.5, 0.1342, 0.25], ["P", "4g", 0.3249, 0.207, 0.5756], ["N", "2f", 0.5, 0.6991, 0.25], ["N", "4g", 0.1071, 0.2831, 0.5715], ["N", "4g", 0.3263, 0.016, 0.098], ["N", "4g", 0.3802, 0.2702, 0.3662]], "relaxed_in": "r²SCAN", "starting_structure": "a guess, made by putting other elements into another crystal's structure, and relaxing or resizing it with learned potentials"}, "values": {"magnetic_order": "ferromagnetic", "kind_of_order_is_decided_in_this_method": true, "net_moment_μB_per_formula_unit": 21.0, "magnetisation_T": 1.42, "site_moments_μB": {"Eu1": 6.81, "Eu2": 6.7, "N2": -0.05}, "list_of_orders": [{"order": "parallel spins", "energy_meV_per_magnetic_atom": 0}, {"order": "spins opposed in none of the Eu1–Eu1 pairs at 3.58 Å, none of the Eu1–Eu2 pairs at 3.72 Å, 1/3 of the Eu2–Eu2 pairs at 3.83 Å, all at 5.12 Å, none of the Eu1–Eu2 pairs at 5.45 Å and none at 5.60 Å", "energy_meV_per_magnetic_atom": 4.2}, {"order": "spins opposed in all of the Eu1–Eu1 pairs at 3.58 Å, half of the Eu1–Eu2 pairs at 3.72 Å, none of the Eu2–Eu2 pairs at 3.83 Å, none at 5.12 Å, half of the Eu1–Eu2 pairs at 5.45 Å and half at 5.60 Å", "energy_meV_per_magnetic_atom": 8.0}]}, "ground_state": {"method": "r²SCAN", "program": "dft", "energy_above_hull_meV_per_atom": 0}, "notes_on_the_results": {"notes": ["By their coarse meshes of k-points, the list's energies can be several meV off.", "The pairs that N bridges at over 140° are Eu–N–Eu at 5.12 to 5.76 Å (149 to 173°).", "This is the lowest state found from 27 collinear starts. The list's distances and energies, per Eu, are from rougher runs with fewer k-points, on the structure relaxed from parallel spins. With the full k-points, and relaxed only where that promised a gain, the best other state lies 4.2 meV per Eu higher. The list leaves out further states, from +8.3 up."]}}